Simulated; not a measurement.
{"material": "P-62m TaN(10-10) on Pnma Li₃PO₄(100)", "family": "metals on semiconductors and insulators", "design": {"substrate": "Li3PO4", "film": "TaN", "fit": 1}, "method": "One abrupt interface between two stoichiometric slabs in vacuum, at 0 K, with the film strained to the substrate. Indices are on the axes of each space group's standard setting. Each crystal was relaxed beforehand in r²SCAN+rVV10 in VASP. The learned potential PET-MAD ranked its faces and endings, and with D3 chose the arrangement, and but for magnetic metals and some other magnets set the film's thinning and inner displacements and each slab's far face, which DFT holds as they are. r²SCAN+rVV10 in our DFT code (PAW, 480 eV, dipole correction) relaxed up to 6 Å on each side of the interface, and the same atoms of each slab alone, for up to three pairs of endings. The values are those of the pair with the highest work of separation less the cost of its two cuts, which is the potential's less what the bare slabs gain in DFT. Band edges are those of the unstrained bulk crystals in HSE06, plus any spin–orbit shift from r²SCAN in VASP, lined up by the atoms' potentials in each slab's middle, and followed to the interface along any field there.", "check_against_measurements": {"summary": "The barriers were compared with published measurements on 249 pairs, whatever face was measured and with a pair's two barriers related by its measured gap, and were 0.45 eV off for electrons and 0.53 for holes (root mean square), with the largest misses on wide gaps. Their differences between two substrates under one metal beat predicting none, though for electrons only narrowly without the gaps of over 5 eV, but those between two metals on one substrate didn't: they were 0.44 eV off against 0.38, though 70% of those measured at 0.2 eV or more had the right sign. The works were compared with those of 62 pairs, mostly from liquid drops on ceramics or glass and then raised by 28% (the median by which the solid metals' calculated surface energies exceed their liquids' measured surface tensions), and were 0.76 J/m² too high on average, most of all on nitrides, SiC and diamond, and their differences were worse than predicting none (1.04 against 0.54 J/m²). The dipole is unchecked. Where two metals' barriers were calculated to differ by 0.65 eV or more, the measured difference was typically a third of that, so a ranking of metals is the calculation's, and may not hold in real contacts. The 25 electron barriers that were calculated at 0.6 eV or less, with 1.5 eV or more for holes, were 0.5 eV too low on average. About a fifth of the library was added after this comparison: most of its magnets, ordered alloys and semimetals, every crystal of over 24 atoms, and those with Pr, Nd or a noble gas. Eleven electron barriers with those metals, seven of them Cr's, were then 0.77 eV off, or 0.43 without Cr on BN, which was 2.2 eV too low. Three more were stopped unfinished.", "properties": {"electron barrier": {"bar": "missed, with an error in a change of substrate of 0.63 eV, against a bar of 0.40 and 1.31 for predicting no change", "least_change_taken_as_resolved": "0.65 eV"}, "hole barrier": {"bar": "missed, with an error in a change of substrate of 0.80 eV, against a bar of 0.40 and 1.71 for predicting no change", "least_change_taken_as_resolved": "0.8 eV"}}, "failed": {"a barrier's change between two metals on one substrate": "an error of 0.44 eV, against a bar of 0.40 and 0.38 for predicting no change", "work of separation": "an error in a change of 1.04 J/m², against a bar of 0.45 and 0.54 for predicting no change"}}, "known_limit": "Against measurements of liquid metals on crystals with a gap, this method's works of separation did worse than predicting no change. They are those of ideal, clean faces, and can be many times the measured ones, above all on diamond, SiC and nitrides.", "warnings": ["Only those faces of Li₃PO₄ that have small cells were tried, so it may have one of lower energy.", "Nothing tests how far the two crystals would react in time, or whether this interface could be grown. Other faces, endings or oxygen contents can give very different values."], "caution": "Some of these results are doubtful; see the notes after them.", "substrate": {"formula": "Li3PO4", "space_group": "Pnma", "lattice_lengths_A": [10.405, 6.064, 4.876], "face": "(100)", "cells_in_the_ending": 1, "outer_planes_before_relaxing": "Li₂O₂, LiPO at 0.8 Å, O at 1.2 Å, LiO at 2.4 Å", "on_the_relaxed_bare_face": "each element's outermost atom lies at a depth of 0.0 Å for O, 0.1 Å for Li and 0.7 Å for P", "hse06_gap_eV": 7.96, "r2scan_rvv10_gap_without_spin_orbit_coupling_eV": 6.7, "spin_orbit_coupling_included": false, "bare_ionisation_energy_eV": 7.4, "bare_electron_affinity_eV": -0.57}, "film": {"formula": "TaN", "space_group": "P-62m", "lattice_lengths_A": [5.193, 5.193, 2.905], "face": "(10-10)", "cells_in_the_ending": 1, "outer_planes_before_relaxing": "TaN, TaN at 1.6 Å, TaN at 2.9 Å", "on_the_relaxed_bare_face": "each element's outermost atom lies at a depth of 0.0 Å for Ta and 0.1 Å for N", "note": "The lattice lengths are the unstrained crystal's, and the bare levels the strained film's.", "bare_work_function_eV": 3.83}, "fit": "4 cells of TaN(10-10) on 2 of Li₃PO₄(100), with [1-213] along [010], in 59.1 Å² and 200 atoms; the film is strained by +2.2% and −4.2% in the plane and +0.8% along its normal", "values": {"electron_barrier_eV": 2.65, "hole_barrier_eV": 5.32, "work_of_separation_J_per_m2": 1.46, "shortest_distance_across_A": 2.01, "interface_dipole_eV": 1.75}, "standard_errors": {}, "definitions": {"electron_barrier_eV": "The substrate's conduction edge less the Fermi level.", "hole_barrier_eV": "The Fermi level less the substrate's valence edge.", "work_of_separation_J_per_m2": "The energy to part the interface into two relaxed slabs, with the film still strained.", "shortest_distance_across_A": "The shortest distance between an atom of the substrate and one of the film.", "interface_dipole_eV": "How far joining raises the film's levels against the substrate's, from where a common vacuum level puts them."}, "search": ["the learned potential PET-MAD, with D3's dispersion, relaxed 48 placings of 3 pairs of endings, and has a work of separation of 1.51 J/m² for this one", "Li₃PO₄ ends, before relaxing and in one cell of its face, in Li₂O₂, LiPO at 0.8 Å, O at 1.2 Å, LiO at 2.4 Å", "TaN ends, before relaxing and in one cell of its face, in TaN, TaN at 1.6 Å, TaN at 2.9 Å"], "other_endings": ["in the same DFT with TaN ending in TaN, TaN at 1.4 Å, TaN at 3.0 Å, which ranks 0.49 J/m² behind: electron barrier 2.69 eV, hole barrier 5.28 eV, dipole +2.58 eV and work of separation 0.90 J/m², with a bare work function of 4.71 eV for TaN and N–Li nearest across (its joined cell's furthest atom, of O, moved 0.63 Å)", "in the same DFT with TaN ending in TaN, TaN at 1.8 Å, which ranks 0.49 J/m² behind: electron barrier 3.17 eV, hole barrier 4.79 eV, dipole +2.12 eV and work of separation 1.00 J/m², with a bare work function of 4.73 eV for TaN and N–Li nearest across (its joined cell's furthest atom, of O, moved 0.85 Å)"], "bonding": "shortest distance across 2.01 Å (N–Li, the film's atom first); contacts within 1.17 times their covalent radii and 0.7 Å of both atoms' shortest: N–Li 5.1 per nm² at 2.01–2.11 Å, Ta–O 5.1 per nm² at 2.13–2.19 Å, Ta–Li 1.7 per nm² at 2.93 Å", "structure": {"cell_A": [[0.0, 6.064, 0.0], [-9.752, 0.0, 0.0], [0.0, 0.0, 46.08]], "symbols": "Li Li O O O P Li O O Li P O O O Li Li Li Li O O O P Li O O Li P O O O Li Li Li Li O O O P Li O O Li P O O O Li Li Li Li O O O P Li O O Li P O O O Li Li Li Li O O O P Li O O Li P O O O Li Li Li Li O O O P Li O O Li P O O O Li Li Li Li O O O P Li O O Li P O O O Li Li Li Li O O O P Li O O Li P O O O Li Li Ta N N Ta Ta N Ta N N Ta Ta N Ta N N Ta Ta N Ta N N Ta Ta N Ta N N Ta Ta N Ta N N Ta Ta N Ta N N Ta Ta N Ta N N Ta Ta N Ta N N Ta Ta N Ta N N Ta Ta N Ta N N Ta Ta N Ta N N Ta Ta N", "substrate_atoms": 128, "positions_from_the_learned_potential_A": [[-0.87, 0.06, 6.63], [-0.88, 2.98, 6.62], [-3.87, 0.24, 6.54], [-3.88, 2.79, 6.55], [-1.82, 1.52, 7.24], [-3.37, 1.52, 7.24], [-3.83, 4.55, 7.34], [-1.02, 4.55, 7.63], [-3.85, 1.51, 8.72], [-1.0, 1.52, 9.0], [-1.52, 4.55, 9.09], [-3.06, 4.55, 9.11], [-1.0, 5.81, 9.82], [-1.0, 3.29, 9.82], [-3.92, 6.06, 9.87], [-3.92, 3.03, 9.87], [-1.48, 0.01, 11.65], [-1.48, 3.02, 11.65], [-3.44, 0.26, 11.71], [-3.44, 2.78, 11.71], [-0.62, 1.52, 12.43], [-3.95, 1.52, 12.45], [-3.43, 4.55, 12.57], [-1.43, 4.55, 12.82], [-3.44, 1.52, 13.9], [-1.45, 1.52, 14.16], [-0.93, 4.55, 14.28], [-4.26, 4.55, 14.29], [-1.43, 5.81, 15.01], [-1.43, 3.29, 15.01], [-3.39, 6.06, 15.08], [-3.39, 3.04, 15.08], [-0.95, 0.01, 16.85], [-0.95, 3.02, 16.85], [-3.87, 0.26, 16.92], [-3.87, 2.78, 16.92], [-1.82, 1.52, 17.64], [-3.36, 1.52, 17.65], [-3.89, 4.55, 17.77], [-1.01, 4.55, 18.03], [-3.87, 1.52, 19.1], [-0.99, 1.52, 19.36], [-1.51, 4.55, 19.48], [-3.05, 4.55, 19.49], [-1.0, 5.81, 20.21], [-1.0, 3.29, 20.21], [-3.92, 6.06, 20.28], [-3.92, 3.04, 20.28], [-1.55, 0.0, 22.01], [-1.59, 2.94, 21.96], [-3.45, 0.29, 22.12], [-3.5, 2.79, 22.14], [-0.64, 1.51, 22.75], [-4.02, 1.52, 22.85], [-3.66, 4.58, 22.8], [-1.4, 4.42, 23.09], [-3.55, 1.51, 24.32], [-1.37, 1.55, 24.51], [-1.0, 4.55, 24.57], [-4.34, 4.59, 25.5], [-1.49, 5.86, 25.12], [-1.6, 3.32, 25.38], [-3.2, 0.22, 25.63], [-3.5, 2.93, 25.43], [-5.75, 0.06, 6.63], [-5.75, 2.98, 6.62], [-8.75, 0.24, 6.54], [-8.75, 2.79, 6.55], [-6.69, 1.52, 7.24], [-8.25, 1.52, 7.24], [-8.7, 4.55, 7.34], [-5.9, 4.55, 7.63], [-8.73, 1.51, 8.72], [-5.87, 1.52, 9.0], [-6.39, 4.55, 9.09], [-7.93, 4.55, 9.11], [-5.88, 5.81, 9.82], [-5.87, 3.29, 9.82], [-8.79, 6.06, 9.87], [-8.79, 3.03, 9.87], [-6.36, 0.01, 11.65], [-6.36, 3.02, 11.65], [-8.32, 0.26, 11.71], [-8.32, 2.78, 11.71], [-5.49, 1.52, 12.43], [-8.82, 1.52, 12.45], [-8.3, 4.55, 12.57], [-6.31, 4.55, 12.82], [-8.32, 1.52, 13.9], [-6.32, 1.52, 14.16], [-5.8, 4.55, 14.28], [-9.14, 4.55, 14.29], [-6.31, 5.81, 15.01], [-6.31, 3.29, 15.01], [-8.27, 6.06, 15.08], [-8.27, 3.04, 15.08], [-5.83, 0.01, 16.85], [-5.83, 3.02, 16.85], [-8.75, 0.26, 16.92], [-8.75, 2.78, 16.92], [-6.7, 1.52, 17.64], [-8.24, 1.52, 17.65], [-8.76, 4.55, 17.77], [-5.88, 4.55, 18.03], [-8.75, 1.52, 19.1], [-5.87, 1.52, 19.36], [-6.39, 4.55, 19.48], [-7.93, 4.55, 19.49], [-5.88, 5.81, 20.21], [-5.88, 3.29, 20.21], [-8.8, 6.06, 20.28], [-8.8, 3.04, 20.28], [-6.35, 0.0, 22.04], [-6.33, 3.1, 22.08], [-8.31, 0.23, 22.16], [-8.3, 2.78, 22.14], [-5.56, 1.53, 22.82], [-8.85, 1.52, 22.84], [-8.9, 4.51, 22.74], [-5.61, 4.74, 23.31], [-8.45, 1.53, 24.32], [-6.44, 1.49, 24.53], [-5.76, 4.55, 24.82], [-9.22, 4.47, 24.63], [-6.55, 5.74, 25.48], [-6.4, 3.23, 25.12], [-8.5, 6.03, 25.35], [-8.21, 3.17, 25.52], [-5.24, 5.58, 39.53], [-3.29, 0.03, 39.54], [-2.14, 2.27, 38.56], [-4.1, 1.62, 38.22], [-4.14, 4.6, 36.68], [-3.18, 0.33, 36.72], [-4.13, 1.56, 35.2], [-2.17, 2.19, 34.92], [-3.38, 5.98, 33.95], [-2.92, 3.84, 33.67], [-2.92, 0.81, 32.17], [-1.98, 2.59, 32.16], [-5.35, 5.37, 30.64], [-3.38, 6.01, 30.4], [-2.14, 2.24, 29.32], [-4.14, 1.57, 29.07], [-4.1, 4.66, 27.65], [-3.21, 0.29, 27.69], [-7.68, 1.03, 39.53], [-5.73, 1.54, 39.54], [-4.58, 3.79, 38.56], [-6.54, 3.14, 38.22], [-6.57, 0.05, 36.68], [-5.61, 1.85, 36.72], [-6.57, 3.08, 35.2], [-4.6, 3.71, 34.92], [-5.82, 1.44, 33.95], [-5.36, 5.36, 33.67], [-5.35, 2.33, 32.17], [-4.41, 4.11, 32.15], [-7.78, 0.82, 30.67], [-5.8, 1.46, 30.41], [-4.59, 3.74, 29.36], [-6.58, 3.07, 29.1], [-6.57, 0.12, 27.58], [-5.66, 1.79, 27.7], [-0.37, 2.54, 39.53], [-8.17, 3.06, 39.54], [-7.02, 5.3, 38.56], [-8.98, 4.65, 38.22], [-9.01, 1.57, 36.68], [-8.05, 3.36, 36.72], [-9.01, 4.59, 35.2], [-7.04, 5.23, 34.92], [-8.26, 2.95, 33.95], [-7.79, 0.81, 33.67], [-7.79, 3.84, 32.18], [-6.84, 5.63, 32.16], [-0.48, 2.34, 30.66], [-8.24, 2.97, 30.41], [-7.02, 5.26, 29.35], [-9.0, 4.59, 29.12], [-8.95, 1.63, 27.8], [-8.08, 3.34, 27.68], [-2.8, 4.06, 39.53], [-0.85, 4.57, 39.54], [-9.46, 0.76, 38.56], [-1.66, 0.1, 38.22], [-1.7, 3.08, 36.68], [-0.74, 4.88, 36.72], [-1.7, 0.05, 35.2], [-9.48, 0.68, 34.92], [-0.95, 4.47, 33.95], [-0.48, 2.32, 33.67], [-0.48, 5.36, 32.18], [-9.28, 1.08, 32.17], [-2.91, 3.85, 30.63], [-0.93, 4.48, 30.43], [-9.48, 0.68, 29.45], [-1.71, 0.04, 29.11], [-1.58, 3.19, 27.57], [-0.74, 4.87, 27.76]], "relaxed_positions_A": [[-0.87, 0.06, 6.63], [-0.88, 2.98, 6.62], [-3.87, 0.24, 6.54], [-3.88, 2.79, 6.55], [-1.82, 1.52, 7.24], [-3.37, 1.52, 7.24], [-3.83, 4.55, 7.34], [-1.02, 4.55, 7.63], [-3.85, 1.51, 8.72], [-1.0, 1.52, 9.0], [-1.52, 4.55, 9.09], [-3.06, 4.55, 9.11], [-1.0, 5.81, 9.82], [-1.0, 3.29, 9.82], [-3.92, 6.06, 9.87], [-3.92, 3.03, 9.87], [-1.48, 0.01, 11.65], [-1.48, 3.02, 11.65], [-3.44, 0.26, 11.71], [-3.44, 2.78, 11.71], [-0.62, 1.52, 12.43], [-3.95, 1.52, 12.45], [-3.43, 4.55, 12.57], [-1.43, 4.55, 12.82], [-3.44, 1.52, 13.9], [-1.45, 1.52, 14.16], [-0.93, 4.55, 14.28], [-4.26, 4.55, 14.29], [-1.43, 5.81, 15.01], [-1.43, 3.29, 15.01], [-3.39, 6.06, 15.08], [-3.39, 3.04, 15.08], [-0.95, 0.01, 16.85], [-0.95, 3.02, 16.85], [-3.87, 0.26, 16.92], [-3.87, 2.78, 16.92], [-1.82, 1.52, 17.64], [-3.36, 1.52, 17.65], [-3.89, 4.55, 17.77], [-1.01, 4.55, 18.03], [-3.87, 1.52, 19.1], [-0.99, 1.52, 19.36], [-1.51, 4.55, 19.48], [-3.05, 4.55, 19.49], [-1.0, 5.81, 20.21], [-1.0, 3.29, 20.21], [-3.92, 6.06, 20.28], [-3.92, 3.04, 20.28], [-1.54, -0.01, 22.07], [-1.58, 2.95, 21.99], [-3.44, 0.27, 22.18], [-3.49, 2.77, 22.16], [-0.63, 1.52, 22.72], [-4.02, 1.51, 22.89], [-3.58, 4.54, 22.98], [-1.35, 4.42, 23.11], [-3.62, 1.52, 24.38], [-1.46, 1.64, 24.5], [-0.91, 4.57, 24.59], [-4.27, 4.61, 25.48], [-1.36, 5.92, 25.09], [-1.5, 3.37, 25.42], [-3.08, 0.17, 25.61], [-4.55, 2.34, 25.99], [-5.75, 0.06, 6.63], [-5.75, 2.98, 6.62], [-8.75, 0.24, 6.54], [-8.75, 2.79, 6.55], [-6.69, 1.52, 7.24], [-8.25, 1.52, 7.24], [-8.7, 4.55, 7.34], [-5.9, 4.55, 7.63], [-8.73, 1.51, 8.72], [-5.87, 1.52, 9.0], [-6.39, 4.55, 9.09], [-7.93, 4.55, 9.11], [-5.88, 5.81, 9.82], [-5.87, 3.29, 9.82], [-8.79, 6.06, 9.87], [-8.79, 3.03, 9.87], [-6.36, 0.01, 11.65], [-6.36, 3.02, 11.65], [-8.32, 0.26, 11.71], [-8.32, 2.78, 11.71], [-5.49, 1.52, 12.43], [-8.82, 1.52, 12.45], [-8.3, 4.55, 12.57], [-6.31, 4.55, 12.82], [-8.32, 1.52, 13.9], [-6.32, 1.52, 14.16], [-5.8, 4.55, 14.28], [-9.14, 4.55, 14.29], [-6.31, 5.81, 15.01], [-6.31, 3.29, 15.01], [-8.27, 6.06, 15.08], [-8.27, 3.04, 15.08], [-5.83, 0.01, 16.85], [-5.83, 3.02, 16.85], [-8.75, 0.26, 16.92], [-8.75, 2.78, 16.92], [-6.7, 1.52, 17.64], [-8.24, 1.52, 17.65], [-8.76, 4.55, 17.77], [-5.88, 4.55, 18.03], [-8.75, 1.52, 19.1], [-5.87, 1.52, 19.36], [-6.39, 4.55, 19.48], [-7.93, 4.55, 19.49], [-5.88, 5.81, 20.21], [-5.88, 3.29, 20.21], [-8.8, 6.06, 20.28], [-8.8, 3.04, 20.28], [-6.34, -0.03, 22.07], [-6.3, 3.11, 22.13], [-8.31, 0.23, 22.12], [-8.28, 2.78, 22.1], [-5.56, 1.51, 22.79], [-8.84, 1.52, 22.81], [-8.87, 4.51, 22.74], [-5.59, 4.71, 23.3], [-8.41, 1.53, 24.28], [-6.5, 1.42, 24.48], [-5.7, 4.53, 24.82], [-9.13, 4.47, 24.6], [-6.54, 5.7, 25.44], [-6.26, 3.17, 25.14], [-8.51, 6.03, 25.39], [-8.1, 3.19, 25.52], [-5.23, 5.6, 39.47], [-3.28, 0.05, 39.48], [-2.13, 2.3, 38.51], [-4.09, 1.65, 38.17], [-4.12, 4.62, 36.63], [-3.16, 0.36, 36.67], [-4.12, 1.59, 35.15], [-2.15, 2.22, 34.87], [-3.37, 6.01, 33.89], [-2.9, 3.87, 33.62], [-2.9, 0.83, 32.11], [-1.96, 2.63, 32.11], [-5.34, 5.39, 30.6], [-3.36, 6.02, 30.34], [-2.14, 2.26, 29.3], [-4.12, 1.59, 29.03], [-4.09, 4.71, 27.63], [-3.17, 0.36, 27.61], [-7.66, 1.05, 39.47], [-5.71, 1.57, 39.48], [-4.57, 3.81, 38.51], [-6.52, 3.16, 38.17], [-6.56, 0.08, 36.63], [-5.6, 1.87, 36.67], [-6.56, 3.1, 35.15], [-4.59, 3.74, 34.87], [-5.81, 1.46, 33.89], [-5.34, 5.38, 33.62], [-5.33, 2.35, 32.11], [-4.39, 4.15, 32.11], [-7.77, 0.84, 30.62], [-5.79, 1.46, 30.34], [-4.59, 3.75, 29.34], [-6.57, 3.09, 29.04], [-6.55, 0.13, 27.58], [-5.62, 1.83, 27.63], [-0.35, 2.57, 39.47], [-8.15, 3.08, 39.48], [-7.0, 5.33, 38.51], [-8.96, 4.68, 38.17], [-9.0, 1.59, 36.63], [-8.04, 3.39, 36.67], [-8.99, 4.62, 35.15], [-7.03, 5.25, 34.87], [-8.24, 2.98, 33.89], [-7.78, 0.83, 33.62], [-7.77, 3.86, 32.12], [-6.82, 5.66, 32.12], [-0.47, 2.36, 30.62], [-8.24, 2.97, 30.36], [-7.02, 5.26, 29.33], [-9.0, 4.6, 29.07], [-8.93, 1.64, 27.75], [-8.07, 3.36, 27.62], [-2.79, 4.09, 39.47], [-0.84, 4.6, 39.48], [-9.44, 0.78, 38.51], [-1.65, 0.13, 38.17], [-1.68, 3.11, 36.63], [-0.72, 4.9, 36.67], [-1.68, 0.07, 35.15], [-9.46, 0.7, 34.87], [-0.93, 4.49, 33.89], [-0.46, 2.35, 33.62], [-0.46, 5.39, 32.12], [-9.27, 1.12, 32.13], [-2.9, 3.87, 30.59], [-0.93, 4.49, 30.37], [-9.48, 0.71, 29.42], [-1.69, 0.07, 29.05], [-1.6, 3.26, 27.55], [-0.71, 4.93, 27.69]], "largest_force_eV_per_A": 0.029}, "notes_on_the_results": {"warnings": ["The joined cell has rearranged, moving an atom of Li in Li₃PO₄ by 1.4 Å, and another search could end elsewhere."]}, "run_times": ["structure search with the learned potential PET-MAD and D3 (200 atoms): 439 s on 16 vCPUs (AMD EPYC).", "r²SCAN+rVV10 potentials and edges of a bulk crystal in our DFT code (32 atoms): 7 s on 16 vCPUs (AMD EPYC).", "HSE06 band edges of a bulk crystal in our DFT code (32 atoms): 6 s on 60 vCPUs (AMD EPYC).", "r²SCAN+rVV10 relaxation of a slab in our DFT code, 7 runs (72 to 200 atoms): 59 to 1,561 s each on 16 vCPUs (Intel Xeon).", "r²SCAN+rVV10 single point of a slab in our DFT code, 7 runs (72 to 200 atoms): 57 to 549 s each on 16 vCPUs (Intel Xeon)."]}